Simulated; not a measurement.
{"property": "migration barrier, by several methods", "host": "Ge", "host_structure": "diamond-cubic", "defect": "interstitial Zn", "charge": 0, "unpaired_electrons": 0, "definition": "The highest point of the lowest path that was found on which the guest can travel without end in at least one direction, counted from the defect's lowest form (a form is a relaxed local minimum), at a fixed charge and spin. As for diffusion in equilibrium, the path needn't pass through that form, though a guest that starts there has to get out of it first. The guest may take a host atom's site while that atom stays beside it (within 3.3 Å for the lowest form, unless the path has a lower one, and about 4.7 Å on the way, or 0.3 Å more in the larger cell). It leaves out the energy to form the defect, and any trapping at others. That path is r²SCAN's, for travel in all three dimensions. A rough first look in r²SCAN tried the charges +2 and 0. This one was taken as the lowest of those over part of the gap. It needn't be the stable one at a given Fermi level.", "in_every_method": "The structures are r²SCAN's, in fixed supercells on the host's r²SCAN lattice, and the other methods' values are at those. A method shares the doubts of those that it builds on. There is no zero-point, thermal or spin–orbit term, and the two functionals have no added dispersion term. The values are for supercells with no spin polarisation, and a state with opposite moments on two parts of the defect can be lower.", "check_against_measurements": "The measured barriers were of guests and vacancies, mostly in silicon, all under 2.1 eV, and none of a halogen. RPA+ and CCSD(T) came no nearer than r²SCAN. The search can miss a lower form or path, which no later method would mend, and a measured barrier can include trapping or be along a harder direction.", "methods": [{"method": "r²SCAN", "program": "dft", "how": "Plane-wave PAW DFT, on the host's r²SCAN lattice, with the supercell fixed and all atoms free. Forms were relaxed from many starts and joined by climbing-image elastic bands, in r²SCAN at 420 eV, in 64 sites with 2×2×2 k-points. The search then went on from its low forms and hops in 216 sites with one mean-value k-point. In all it took 71 relaxations and 46 bands in r²SCAN. r²SCAN's barrier is from single points on the deciding structures, at 520 eV with 2×2×2 k-points. Those runs were made earlier, and aren't among the times below.", "known_error": "It missed 20 measured barriers in covalent semiconductors by 0.11 eV on average (at worst 0.75 too low).", "doubts": ["Some of these results are doubtful; see the notes after them."], "barrier_eV": 0.68, "notes_on_the_results": {"doubts": ["At the lowest form or the saddle a carrier is only weakly bound, and spreads over much of the supercell."]}}, {"method": "HSE06", "program": "dft", "how": "r²SCAN's value, plus the change from r²SCAN to HSE06 in self-consistent single points, in 64 sites at 520 eV with 2×2×2 k-points.", "known_error": "It missed 20 measured barriers in covalent semiconductors by 0.14 eV on average (at worst 0.76 too low).", "barrier_eV": 0.82}, {"method": "RPA+ on r²SCAN's orbitals", "program": "dft", "how": "r²SCAN's value, plus the change from r²SCAN to exact exchange with random-phase correlation and a local short-range correction, evaluated once on r²SCAN's orbitals. That is for the whole cell of 64 sites at 500 eV, without the cores' correlation, at the one k-point (½, ½, 0).", "known_error": "It missed 19 measured barriers in covalent semiconductors by 0.11 eV on average (at worst 0.78 too low). Another k-point moved its change by up to 0.24 eV in a test with a small gap, and by 0.03 or less in four others.", "doubts": ["Some of these results are doubtful; see the notes after them."], "barrier_eV": 0.69, "each_run_with_its_scf": ["35.4 minutes on 32 vCPUs, with 26 GiB", "39.9 minutes on 32 vCPUs, with 26 GiB"], "notes_on_the_results": {"doubts": ["r²SCAN's gap at that k-point is only 0.23 eV in one structure, and the RPA is unsure at small gaps."]}}, {"method": "RPA+ on HSE06's orbitals", "program": "dft", "how": "HSE06's value, plus the change from HSE06 to exact exchange with random-phase correlation and a local short-range correction, evaluated once on HSE06's orbitals. That is for the whole cell of 64 sites at 500 eV, without the cores' correlation, at the one k-point (½, ½, 0).", "known_error": "It missed 20 measured barriers in covalent semiconductors by 0.11 eV on average (at worst 0.77 too low). Other k-points moved its change by up to 0.05 eV in five hops in Si and Ge.", "doubts": ["Some of these results are doubtful; see the notes after them."], "barrier_eV": 0.75, "each_run_with_its_scf": ["41.4 minutes on 32 vCPUs, with 34 GiB", "52.0 minutes on 32 vCPUs, with 33 GiB"], "notes_on_the_results": {"doubts": ["HSE06's gap at that k-point is only 0.39 eV in one structure, and the RPA is unsure at small gaps.", "The program warned of gap_may_close, as given below."]}}, {"method": "CCSD(T) embedded in RPA+", "program": "dft", "how": "The value in RPA+ on HSE06's orbitals, plus the change when coupled cluster with singles, doubles and perturbative triples replaces it for a region around the defect, in the same cell and at the same k-point. It keeps about 8 to 11 virtual natural orbitals for each occupied one, with an MP2 correction for more. The rest of the crystal stays in RPA+.", "known_error": "It missed 20 measured barriers in covalent semiconductors by 0.11 eV on average (at worst 0.73 too low). A larger region or more virtual orbitals moved it by up to 0.03 eV in five simple closed-shell hops.", "why_null": "It wasn't run, since a region of whole shells, with all the nearest neighbours of the atoms that change, would have over about 48 occupied orbitals, the limit that was set for these machines' memory.", "barrier_eV": null}], "warnings_in_those_runs": {"gap_may_close": "In an SCF for embedding: The band gap may be spurious or overestimated because this calculation uses exact exchange with too few k-points."}, "structures": {"about": "r²SCAN's places in the smaller cell, in Å, of the atoms near the change, at the minimum and then at the saddle, where like atoms are paired by nearness. The saddle needn't lie beside the minimum, so the arrows needn't show a single hop, and an atom's periodic image may be nearer to the guest than the place that is shown.", "unit_cell_ang": [[5.675, 0.0, 0.0], [0.0, 5.675, 0.0], [0.0, 0.0, 5.675]], "supercell_ang": [[0.0, -11.35, 0.0], [-11.35, 0.0, 0.0], [0.0, 0.0, -11.35]], "atoms": ["Zn 0.00 0.00 0.00 → 0.70 0.70 -0.71", "Ge 2.86 0.00 0.00 → 2.95 -0.06 0.06", "Ge 1.46 -1.48 -1.48 → 1.47 -1.55 -1.48", "Ge -1.48 1.47 -1.47 → -1.55 1.47 -1.47", "Ge 1.47 1.48 1.48 → 1.46 1.47 1.54", "Ge -0.01 0.00 -2.87 → -0.07 -0.06 -2.96", "Ge -0.01 2.87 0.00 → -0.07 2.96 0.06", "Ge -1.48 -1.47 1.47 → -1.41 -1.40 1.40", "Ge -0.01 0.00 2.87 → -0.01 0.00 2.85", "Ge -0.01 -2.88 0.00 → -0.01 -2.86 0.00", "Ge -2.88 0.00 0.00 → -2.86 0.00 0.00"]}, "run_times": ["r²SCAN single point, in the DFT code, 2 runs (65 atoms): 29 to 32 s each on 16 vCPUs (AMD EPYC).", "HSE06 single point, in the DFT code, 2 runs (65 atoms): 127 to 235 s each on 16 vCPUs (AMD EPYC).", "RPA+ single point on r²SCAN's orbitals, in the DFT code, 2 runs (65 atoms): 2,127 to 2,396 s each on 32 vCPUs (AMD EPYC).", "RPA+ single point on HSE06's orbitals, in the DFT code, 2 runs (65 atoms): 2,484 to 3,121 s each on 32 vCPUs (AMD EPYC)."]}